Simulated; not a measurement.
{"formula": "KCePo2", "space_group": "R-3m", "property": "effective masses", "method": {"name": "r²SCAN+rVV10 without spin–orbit coupling or phonons, as the bare bands' conductivity masses, averaged over each edge's carriers at 300 K", "program": "The DFT code and BoltzTraP2 26.3.1"}, "notes": ["A carrier's mass is the harmonic mean over directions.", "The distance to the next band is the least at one k-point, among the states within 0.1 eV of the edge.", "The masses are averaged over magnetic domains.", "Spin–orbit coupling on its heavy atoms can change the masses markedly.", "The moments are held in their order, which a real crystal may have lost at 300 K. Another order, even of nearly the same energy, can halve or double a heavy mass.", "Values are capped at 50 mₑ. A heavier mass is only rough, and the interpolation's noise can make it far too light.", "The remaining notes are on the crystal's structure and ground state.", "Nearly all the compounds of Po from which the hull is built are copies of like elements' compounds, so a missing competing phase is likelier than usual.", "r²SCAN leaves the 4f electron of trivalent Ce at the Fermi level, which can make an insulator a metal. A partly filled 4f shell has several states in r²SCAN, and a calculation can end in one that is up to 0.1 eV per atom above the lowest.", "r²SCAN+rVV10 can choose the wrong magnetic order, or give one to a crystal that really has none."], "caution": "Some of these results are doubtful; see the notes after them.", "structure": {"cell": {"a": 4.735, "c": 24.758}, "sites": [["K", "3a", 0, 0, 0], ["Ce", "3b", 0, 0, 0.5], ["Po", "6c", 0, 0, 0.2403]], "relaxed_in": "r²SCAN+rVV10", "starting_structure": "a guess, made by putting other elements into another crystal's structure, with its cell estimated from like compounds, by learned potentials and a fit to DFT's volumes"}, "values": {"electron_mass_mₑ": 19, "electron_masses_by_direction_mₑ": {"in the ab plane": 13, "along c": "over 50"}, "electron_density_of_states_mass_mₑ": 22, "effective_density_of_conduction_states_at_300_K_per_cm3": 2.6e+21, "distance_to_the_next_conduction_band_of_its_spin_eV": 0.0, "hole_mass_mₑ": "over 50", "hole_masses_by_direction_mₑ": {"in the ab plane": "over 50", "along c": "over 50"}, "hole_density_of_states_mass_mₑ": 28, "effective_density_of_valence_states_at_300_K_per_cm3": 3.7e+21, "distance_to_the_next_valence_band_of_its_spin_eV": 0.49}, "ground_state": {"method": "r²SCAN+rVV10", "program": "dft", "energy_above_hull_meV_per_atom": 0, "magnetic_order": "antiferromagnetic", "kind_of_order_is_decided_in_this_method": false}, "notes_on_the_results": {"notes": ["Electrons: 12.8 mₑ in the ab plane and 280 along c, with a harmonic mean of 18.8. Their density-of-states mass, with all bands and valleys, is 22.1 mₑ. At the edge's own wavevector, the next band of its spin lies 0.01 eV higher. Among the states within 0.1 eV of the edge, that vertical distance falls to zero.", "Holes: 160 mₑ in the ab plane and 7500 along c, with a harmonic mean of 230. Their density-of-states mass, with all bands and valleys, is 27.7 mₑ. At the edge's own wavevector, the next band of its spin lies 1.24 eV lower. Among the states within 0.1 eV of the edge, that vertical distance falls to about 0.49 eV.", "HSE06 puts a band edge in another valley, so the masses may differ from these.", "The gap of these bands, 1.02 eV, is well under HSE06's, 1.94, so their edges may be other states than the real ones, or have other shapes.", "The conduction band may be cerium's 4f, which r²SCAN misplaces.", "The magnetic cell is twice as large as the crystal's primitive cell. That folds the bands, so the next band can be the same one, brought from another wavevector.", "The remaining notes are on the crystal's structure and ground state.", "The magnetic order is undecided, since the states that were compared may fill their orbitals differently.", "Beside the open 4f shell of trivalent Ce, the gap in r²SCAN+rVV10 usually opens at the 4f levels, and one of this size was typically a third of HSE06's in our tests."], "on_the_method": {"known_error": "We have no test on magnets or on bands as narrow as its electrons' and holes', whose masses depend strongly on the functional, and whose real carriers often hop as small polarons."}}, "run_times": {"this_property": ["r²SCAN+rVV10 single point with band energies, 6 runs (8 atoms, 128 k-points, spin-polarised): from 2.8 min (bands at 1 k-point) to 5.3 min (bands at 320 k-points) on 16 vCPUs (Intel Xeon), summing to 26 min.", "BoltzTraP2, band interpolation and Boltzmann transport (8 atoms, 12 bands, 428 irreducible k-points): 5 s on 4 vCPUs (AMD EPYC).", "Together these used 7.0 vCPU-hours."]}}